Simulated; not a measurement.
{"property": "local vibrational modes of a defect", "host": "zinc-blende GaP", "formula": "GaP", "defect": "N on a site of P paired with Te on a site of P", "symbol": "N_P–Te_P", "charge": "+1", "space_group_of_the_host": "F-43m", "series": ["Local modes of N on a site of P paired with another defect, in zinc-blende GaP", "Local modes of N_P–Te_P in zinc-blende GaP, by charge", "Local modes of N_P–Te_P(+1) across hosts"], "method": "Every value is calculated by DFT, and not measured, in the plane-wave PAW program VASP 6.6.1, and is in the meta-GGA r²SCAN unless it's under another method's name. The cell has 64 sites, on the lattice of r²SCAN in our DFT code, with a shifted 2×2×2 k-mesh, a cutoff of 500 eV and the PAW files Ga_d_GW, N_GW_new, P_GW and Te_GW. Its charge has a uniform background, and its forces no correction for that. Each run began with a rough one in PBEsol, from neutral atoms, whose mismatch in charge can set off a BRMIX warning there. The form and spin that it starts from were the lowest at this charge in HSE06, in a search of many sites, shapes and spins in our DFT code, on an earlier build, in which this charge is stable for some Fermi levels. That leaves out states whose carrier spreads into the host's bands. Such a search misses a lower form in about 4% of cases. r²SCAN relaxed that start, and moved the light atom (N#1) by ±0.02 Å along three axes. The other force constants began as the perfect supercell's in r²SCAN, with guessed springs for new bonds. Those that a local mode needs were then calculated, by further moves along it, until at least 95% of it lay along calculated moves. That analysis is by our own code. To compare methods, r²SCAN, the screened hybrid HSE06 and the GGAs PBEsol and RPBE were each set to relax the defect in a cell of 64 sites with one k-point, and to move it there along the highest of those modes, up to three (only the highest of a degenerate set), allowing for a small change in their shape. All keep that one lattice. Each method's own would change its values. There is no dispersion term, spin–orbit coupling, temperature or zero-point expansion of the lattice.", "lab_check": "For modes of heavier atoms, r²SCAN passed a check against 45 measured lines in semiconductors, with none in an oxide. It found no mode for one. Its harmonic values of the rest were 2.0% off on average and 9% at worst, and its changes between defects in one host were 8% off, with the right sign in 269 of the 270 that were over 3%. HSE06 was about 2% off, and PBEsol and RPBE 3 to 4% too low. Over both H and heavier atoms, 45 isotope shifts were 4.6% off. Most of the measured lines were read in abstracts, reviews and tables, and no mode in a gap of the host's bands was among them.", "known_error": "No larger cell was tried in this host. In silicon, a cell of this size with this k-mesh mostly gave wavenumbers up to 3% lower than one of 216 sites, and another structure for H beside Pt or Ag. Harder PAW files at 950 eV changed 115 defects' modes by 0.5% on average and 7% at most. Moving every atom changed three defects' by at most 0.2%. A mode near a band's edge can count as local in one cell and not in another, and one can be missed if it's weakly localised, above all in a gap, or if it lies mostly on a displaced neighbour. Under 1,000 cm⁻¹ HSE06's values, which come from its forces, are now and then rough. ", "definitions": "A local mode here lies outside the perfect crystal's phonon bands (over 1% above their top, or in a gap and 2.5% clear of them), and has at least 30% of its kinetic energy on the light atoms and their neighbours. The defect's other atoms may have modes of their own, which are given apart, and only where they were calculated and lie over 2% above the bands. The point group is that of the atoms within about 3 Å of the defect, to 0.05 Å. Modes that it makes degenerate are given as one, at their mean, since the cell's shape and its k-points can split them, and can lower the point group too. Wavenumbers are harmonic unless they're called anharmonic, and are for each element's commonest isotope. Whether a mode shows in infrared absorption or Raman scattering isn't calculated. A light atom's force constants and own wavenumbers are with every other atom held, along its three principal axes, and aren't lines of a spectrum. Its quartiles are those of the wavenumbers among which its kinetic energy along that axis is shared once all atoms move. Inside the host's bands these are rough, since they rest mostly on the perfect crystal's force constants, and are no sharp lines. A small v is a vacancy.", "structure_in_r²SCAN": {"shape": "One Te lies on a 4-fold site of P, with 4 Ga at 2.63 to 2.67 Å. One N lies on a 4-fold site of P, with 4 Ga at 2.01 to 2.08 Å. Those two atoms are 3.86 Å apart.", "point_group": "Cs", "atoms_Å": {"N#1": "0.000 0.000 0.000", "Ga#2": "1.312 -1.080 1.079", "Ga#3": "1.195 1.194 -1.194", "Ga#4": "-1.200 -1.219 -1.176", "Ga#5": "-1.200 1.175 1.220", "Te#6": "0.007 -2.729 2.729"}, "largest_force_left_eV/Å": 0.009}, "electrons_in_r²SCAN": {"net_spin_μB": 0, "least_gap_within_one_spin_at_the_k_point_eV": 1.9, "energies_of_other_net_spins_above_it_unrelaxed_with_64_sites_and_one_k_point_eV": {"2 μB": 1.92}}, "top_of_the_host's_phonon_bands_in_r²SCAN": "398 cm⁻¹, from the force constants of a perfect cell of 216 sites. Those lack the long-range field of the longest longitudinal optical waves, which may lie higher, or in a gap. Without that field a gap among the optical bands can also close, and a mode in it then isn't listed.", "local_modes": [{"r²SCAN_wavenumber_cm⁻¹": 517, "degeneracy": 1, "lies": "30% above the host's phonon bands", "motion": "It mainly stretches Ga#2–N#1.", "shares_of_its_kinetic_energy": {"N#1": 0.92, "Ga#2": 0.04}, "moves_for_a_longest_of_1": {"N#1": "-0.71 0.49 -0.50", "Ga#2": "0.07 -0.05 0.05"}, "changes_of_bonds_with_those_moves": {"N#1–Ga#2": 1.09, "N#1–Ga#3": -0.17, "N#1–Ga#4": -0.42, "N#1–Ga#5": -0.42}, "direction_of_N#1's_move": "10° from a ⟨111⟩ direction", "isotopes_in_r²SCAN": [{"change": "¹⁵N in place of ¹⁴N at N#1", "wavenumber_cm⁻¹": 501, "shift_cm⁻¹": -16.0}], "by_method_with_64_sites_and_one_k_point_cm⁻¹": {"r²SCAN": 513, "HSE06": 520, "PBEsol": 497, "RPBE": 500, "r²SCAN with harder PAW files at 950 eV": 509}, "methods'_range_as_%_of_their_mean": 4.7}, {"r²SCAN_wavenumber_cm⁻¹": 474, "degeneracy": 1, "lies": "19% above the host's phonon bands", "shares_of_its_kinetic_energy": {"N#1": 0.9}, "moves_for_a_longest_of_1": {"N#1": "0.02 -0.70 -0.72", "Ga#4": "0.01 0.04 0.04", "Ga#5": "-0.01 0.04 0.04"}, "changes_of_bonds_with_those_moves": {"N#1–Ga#4": -0.86, "N#1–Ga#5": 0.88}, "direction_of_N#1's_move": "1° from a ⟨110⟩ direction", "isotopes_in_r²SCAN": [{"change": "¹⁵N in place of ¹⁴N at N#1", "wavenumber_cm⁻¹": 460, "shift_cm⁻¹": -14.3}], "by_method_with_64_sites_and_one_k_point_cm⁻¹": {"r²SCAN": 489, "HSE06": 493, "PBEsol": 471, "RPBE": 472, "r²SCAN with harder PAW files at 950 eV": 478}, "methods'_range_as_%_of_their_mean": 4.5}, {"r²SCAN_wavenumber_cm⁻¹": 472, "degeneracy": 1, "lies": "19% above the host's phonon bands", "shares_of_its_kinetic_energy": {"N#1": 0.92, "Ga#3": 0.02}, "moves_for_a_longest_of_1": {"N#1": "-0.70 -0.52 0.49", "Ga#3": "0.04 0.04 -0.04"}, "changes_of_bonds_with_those_moves": {"N#1–Ga#3": 1.06, "N#1–Ga#4": -0.46, "N#1–Ga#5": -0.42}, "direction_of_N#1's_move": "9° from a ⟨111⟩ direction", "isotopes_in_r²SCAN": [{"change": "¹⁵N in place of ¹⁴N at N#1", "wavenumber_cm⁻¹": 458, "shift_cm⁻¹": -14.5}], "by_method_with_64_sites_and_one_k_point_cm⁻¹": {"r²SCAN": 479, "HSE06": 488, "PBEsol": 468, "RPBE": 466, "r²SCAN with harder PAW files at 950 eV": 475}, "methods'_range_as_%_of_their_mean": 4.6}], "light_atoms_in_r²SCAN": [{"atom": "N#1", "neighbours_Å": {"Ga#2": 2.013, "Ga#3": 2.069, "Ga#4": 2.075, "Ga#5": 2.075}, "principal_axes": [{"axis": "-0.71 0.50 -0.50", "force_constant_eV/Å²": 12.9, "own_wavenumber_cm⁻¹": 500, "quartiles_cm⁻¹": [520, 520, 520]}, {"axis": "-0.04 0.67 0.74", "force_constant_eV/Å²": 10.8, "own_wavenumber_cm⁻¹": 458, "quartiles_cm⁻¹": [470, 470, 470]}, {"axis": "0.70 0.55 -0.46", "force_constant_eV/Å²": 10.8, "own_wavenumber_cm⁻¹": 458, "quartiles_cm⁻¹": [470, 470, 470]}]}], "bonds_by_method_with_64_sites_and_one_k_point_Å": {"mean from N#1 to Ga#2, Ga#3, Ga#4 and Ga#5": {"r²SCAN": 2.058, "HSE06": 2.051, "PBEsol": 2.052, "RPBE": 2.062, "r²SCAN with harder PAW files at 950 eV": 2.057}}, "host_crystal": {"primitive_cell_Å": ["2.7260 -2.7260 0.0000", "-2.7260 0.0000 -2.7260", "2.7260 2.7260 0.0000"], "supercell_matrices": {"64 sites": [[-2, -4, -2], [-2, 0, 2], [-2, 0, -2]]}}, "run_times": ["r²SCAN relaxation, force constants and local modes, in VASP, in the small cell, on a 2×2×2 k-mesh (64 atoms): 2,357 s on 32 vCPUs (AMD EPYC).", "r²SCAN relaxation and displacements, in VASP, in the small cell (64 atoms): 888 s on 16 vCPUs (AMD EPYC).", "HSE06 relaxation and displacements, in VASP, in the small cell (64 atoms): 1,559 s on 32 vCPUs (AMD EPYC).", "PBEsol relaxation and displacements, in VASP, in the small cell (64 atoms): 486 s on 16 vCPUs (AMD EPYC).", "RPBE relaxation and displacements, in VASP, in the small cell (64 atoms): 441 s on 16 vCPUs (AMD EPYC).", "r²SCAN relaxation and displacements, in VASP, in the small cell, with harder PAW files at 950 eV, begun again by direct minimisation as density mixing had failed (64 atoms): 7,178 s on 16 vCPUs (AMD EPYC).", "r²SCAN single point at another spin, in VASP, in the small cell (64 atoms): 171 s on 16 vCPUs (Intel Xeon)."]}